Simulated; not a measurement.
{"material": "amorphous Si₅₁Y₄₂Sc₇ oxynitride with 27% N", "family": "silicate, aluminate and oxynitride glasses", "design": {"Al": 0, "Mg": 0, "Sr": 0, "La": 0, "Y": 42, "Sc": 7, "Ta": 0, "Ti": 0, "nitrogen": 27}, "nominal_atomic_percent": {"Si": 20.03, "Y": 16.5, "Sc": 2.75, "O": 44.33, "N": 16.4}, "method": "One small cell of this glass, which a learned potential quenched from the melt. r²SCAN in the DFT code relaxed the atoms without spin, in a cell whose volume the potential had set, and HSE06 was run on the result. A gap lies between a cell's highest filled and lowest empty levels at Γ, so tail and defect states count. The formation energy is from the elements' crystals and O₂ and N₂ molecules, with no correction. The quench is many orders of magnitude faster than any real melt's, and the glass has no hydrogen or pores, so a deposited film may be denser or lighter. This composition may crystallise, unmix or lose nitrogen when it is really melted.", "check_against_measurements": "None of these values has been checked against measurements.", "atoms_in_the_cell": {"N": 13, "O": 35, "Sc": 2, "Si": 16, "Y": 13}, "shows_crystalline_order": false, "formation_energy_ev_per_atom": -2.796, "r2scan_gap_ev": 3.899, "hse06_gap_ev": 4.822, "relaxation": {"converged": true, "steps": 7, "energy_change_ev": -0.14, "largest_force_left_ev_per_angstrom": 0.049}, "structure_from_the_learned_potential": {"cubic_cell_side_angstrom": 10.109, "positions_angstrom": {"N": [[8.062, 1.018, 3.353], [0.808, 5.12, 3.93], [2.241, 2.717, 9.168], [7.72, 5.598, 5.352], [7.933, 9.875, 8.303], [9.647, 2.122, 7.801], [5.551, 5.238, 3.579], [1.503, 2.575, 5.882], [7.953, 8.603, 4.386], [0.044, 4.859, 6.732], [5.536, 3.991, 6.148], [9.59, 8.145, 9.957], [5.584, 7.662, 1.986]], "O": [[0.599, 7.79, 2.377], [7.899, 2.542, 0.841], [10.095, 1.638, 1.669], [3.76, 1.233, 7.167], [9.08, 2.951, 5.131], [2.781, 5.908, 8.127], [0.437, 10.068, 4.274], [6.93, 8.007, 9.774], [4.93, 8.957, 7.002], [2.819, 5.238, 5.631], [4.502, 7.211, 9.583], [3.062, 9.604, 5.388], [3.193, 2.932, 3.554], [1.844, 9.514, 0.948], [7.614, 4.533, 7.948], [5.466, 3.25, 8.851], [5.753, 2.24, 2.713], [3.936, 0.397, 2.833], [4.91, 9.715, 0.245], [7.942, 10.02, 1.013], [3.943, 2.429, 1.068], [7.06, 2.073, 7.047], [8.78, 0.38, 5.995], [3.205, 7.341, 3.982], [5.603, 0.563, 5.106], [3.507, 4.962, 0.463], [1.114, 7.144, 5.946], [1.814, 9.173, 8.064], [6.193, 5.133, 0.876], [9.903, 5.163, 9.592], [5.393, 6.752, 5.951], [8.517, 6.881, 7.63], [1.607, 3.724, 1.556], [7.916, 6.206, 2.185], [1.901, 7.055, 0.155]], "Sc": [[3.448, 7.393, 5.977], [5.988, 3.187, 0.715]], "Si": [[2.759, 3.463, 0.448], [8.523, 1.29, 1.743], [1.183, 5.524, 5.51], [6.363, 3.499, 7.539], [8.494, 5.44, 6.814], [6.003, 5.42, 5.225], [4.139, 1.977, 2.69], [4.411, 0.128, 6.153], [6.25, 6.097, 2.28], [8.353, 1.103, 7.445], [8.881, 10.014, 4.39], [10.104, 3.093, 6.428], [0.859, 8.216, 0.83], [8.211, 9.126, 9.742], [5.421, 8.2, 0.391], [3.211, 6.276, 9.623]], "Y": [[6.159, 9.633, 3.068], [0.676, 7.016, 8.205], [3.09, 0.348, 9.375], [8.081, 6.051, 10.004], [2.256, 9.125, 3.262], [7.052, 8.325, 6.541], [0.038, 3.074, 9.897], [1.26, 0.395, 6.438], [0.82, 2.839, 3.568], [6.912, 2.555, 4.684], [9.22, 6.747, 3.737], [3.118, 5.304, 3.253], [3.241, 3.474, 7.119]]}}, "structure_relaxed_by_dft": {"cubic_cell_side_angstrom": 10.109, "positions_angstrom": {"N": [[8.07, 1.04, 3.355], [0.824, 5.129, 3.938], [2.261, 2.721, 9.159], [7.731, 5.702, 5.384], [7.956, 9.878, 8.326], [9.655, 2.11, 7.767], [5.591, 5.199, 3.585], [1.487, 2.596, 5.857], [7.909, 8.613, 4.351], [0.052, 4.858, 6.729], [5.565, 4.008, 6.151], [9.591, 8.123, 9.989], [5.608, 7.618, 1.984]], "O": [[0.619, 7.802, 2.398], [7.869, 2.508, 0.823], [10.087, 1.654, 1.643], [3.741, 1.234, 7.162], [9.05, 2.974, 5.133], [2.745, 5.888, 8.158], [0.4, 10.056, 4.296], [6.937, 7.999, 9.77], [4.934, 8.973, 6.95], [2.822, 5.251, 5.65], [4.488, 7.216, 9.581], [3.036, 9.605, 5.39], [3.201, 2.94, 3.561], [1.843, 9.515, 0.946], [7.643, 4.518, 7.938], [5.49, 3.241, 8.842], [5.749, 2.205, 2.699], [3.9, 0.402, 2.818], [4.945, 9.696, 0.285], [7.963, 9.994, 1.044], [3.952, 2.457, 1.075], [7.053, 2.064, 7.033], [8.73, 0.355, 5.995], [3.208, 7.347, 3.969], [5.545, 0.617, 5.076], [3.516, 4.965, 0.478], [1.111, 7.143, 5.946], [1.804, 9.181, 8.091], [6.228, 5.091, 0.895], [9.935, 5.144, 9.617], [5.364, 6.77, 5.904], [8.559, 6.879, 7.662], [1.618, 3.716, 1.551], [7.94, 6.2, 2.189], [1.901, 7.045, 0.179]], "Sc": [[3.443, 7.426, 5.944], [5.986, 3.16, 0.701]], "Si": [[2.763, 3.465, 0.446], [8.526, 1.289, 1.743], [1.186, 5.529, 5.522], [6.382, 3.499, 7.534], [8.518, 5.455, 6.83], [6.026, 5.432, 5.225], [4.132, 1.978, 2.69], [4.386, 0.145, 6.136], [6.277, 6.06, 2.285], [8.35, 1.097, 7.445], [8.848, 10.018, 4.391], [10.091, 3.111, 6.418], [0.868, 8.21, 0.848], [8.215, 9.109, 9.762], [5.434, 8.172, 0.398], [3.202, 6.271, 9.645]], "Y": [[6.153, 9.664, 3.007], [0.695, 7.011, 8.225], [3.1, 0.326, 9.375], [8.128, 6.043, 10.004], [2.228, 9.144, 3.272], [7.049, 8.293, 6.515], [0.056, 3.042, 9.856], [1.221, 0.413, 6.455], [0.796, 2.881, 3.575], [6.878, 2.555, 4.683], [9.223, 6.774, 3.745], [3.09, 5.299, 3.247], [3.225, 3.476, 7.105]]}}, "run_times": ["a learned potential's quench at 7 K/ps in LAMMPS, 4 melts to a run, 4 runs (400 to 402 atoms): 4,094 to 4,997 s each on 4 vCPUs (AMD EPYC).", "a learned potential's quench of 6 small cells in LAMMPS (79 atoms): 259 s on 4 vCPUs (AMD EPYC).", "r²SCAN relaxation, 6 runs (79 atoms): 24 to 37 s each on 16 vCPUs (AMD EPYC, Intel Xeon).", "r²SCAN single point, 6 runs (79 atoms): 6 to 15 s each on 16 vCPUs (AMD EPYC, Intel Xeon).", "HSE06 single point, 6 runs (79 atoms): 13 to 27 s each on 16 vCPUs (AMD EPYC, Intel Xeon)."]}